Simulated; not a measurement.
{"reaction": "BCl(CH3)2 + HCl → BCl2CH3 + CH4", "what": "Protolysis in the gas: the Cl of HCl takes the place of CH3 on B, and that leaves with its H.", "about": "One reaction of two uncharged molecules in the gas. The first is a precursor for atomic layer or chemical vapour deposition, a fragment of one or the product of its earlier exchanges, and the other a co-reactant, etchant, by-product or radical that it may meet. Such reactions run where doses overlap, and are only analogues of those on a surface. The reaction was listed by rule, so the same pair may react faster in another way, and its molecules may never have been made. Each is taken as a monomer, though some, such as BH3 and many of Al's, dimerise. Formulas show which atoms are joined, and no multiple bonds.", "method": {"program": "PySCF 2.15.1, in Gaussian basis sets with density fitting. Elements beyond Kr have scalar-relativistic core potentials, and lighter ones no relativity.", "search": "The learned potential OrbMol-v2 searched each molecule's shapes, conformers and spins. It sought the path from random guesses with the bonds half made, and by drawing the free molecules together, and followed each saddle down on both sides. Isomers of one complex are taken to interconvert freely.", "structures": "The lowest few forms of each molecule and the lowest path's saddles were relaxed in ωB97X-D3(BJ), in def2-TZVP with def2-SVP on C and H. So were that path's intermediates, and the reactants' complex and the deepest one where the potential binds them by over 34 kJ/mol, in one whole spin. That functional also gave the harmonic vibrations (by finite differences), the dipoles, the Mayer bond orders and the Hirshfeld charges, whose free atoms are spherical, spin-restricted Hartree–Fock ones.", "energies": "Single points on those structures in def2-TZVPD, with no counterpoise correction. ωB97M-V is the main method, and each molecule has the spin that is lowest in it. Open shells are unrestricted, and so is a singlet saddle, pair's complex or molecule with a partly filled d shell, where ωB97X-D3(BJ) finds that lower. Those states were tested for stability only in that functional, from which the others start. The d⁰ molecules of Cr, Ru and Os were tested too, unless a doubt says otherwise, but are taken as open shells only where all four functionals prefer that by 8 kJ/mol or more, since exact exchange favours it. Other singlet molecules are restricted and untested. r²SCAN has no exact exchange, and usually puts barriers too low. Spin–orbit coupling is left out, but for the levels of free O, OH and halogen atoms, which are from separate first-order PBE0 runs in our DFT code.", "CCSD(T)": "On restricted Hartree–Fock orbitals with a frozen core, in def2-TZVPP, plus MP2's change on going to def2-QZVPP. It isn't extrapolated to a complete basis. Transition metals' outer s and p shells, and the d shells of Ga to Br and In to I, are correlated in these valence bases with no counterpoise correction, which overbinds their saddles and complexes (by up to 26 kJ/mol, or 39%, in a few tests in MP2).", "thermal_terms": "Ideal gases at 1 bar, of rigid rotors with unscaled harmonic vibrations, each in one conformer. The entropy of modes under about 100 cm⁻¹ is damped by Grimme's formula. All the methods share these terms.", "rates": "Transition-state theory from the free reactants over each saddle, with Eckart's tunnelling. That is in series with their meeting, as hard spheres 5 Å across, and with the products' parting, by detailed balance with such a meeting (or for a single product, with its falling apart at kT/h). They're forward rates, in the limit of high pressure, with any complex in a steady state. An error of 10 kJ/mol changes one eightfold at 300 °C. The shared entropies' error can be tenfold too, and isn't in the spread."}, "known_errors": ["Against measurements on small molecules, ωB97M-V missed three of our five marks. Its reaction enthalpies are off by 7 kJ/mol on average (8%) in 27 cases with no transition metal, which passed, and by 20 (24%) in 14 with one, which missed. Its 16 rates of abstraction are off threefold on average, which passed. Its 12 other rates are off twentyfold, and their changes between like cases by 106%, which missed. The worst are its only two of transition metals: Ti(NMe2)4 with NH3 is ten million times too slow, for no known reason, and Fe(CO)4 with H2, which changes spin, 20,000 times too fast. Its 20 activation energies are off by 7 kJ/mol (42%), which missed. In that order CCSD(T), which lacks that Ti case, is off by 6%, 16%, elevenfold, eightfold and 21%. Four more cases have no calculated rate. Nearly all the rates are of silanes and germanes, and none is of Mo, W, Ru, Rh or Ir, nor of an exchange between centres, a silylation, an addition to an oxo or a transfer of O.", "In 47 random cases with a rate, most of them small, a separate search from other random starts gave one over ten times higher in 1 (2%), by 300,000 times, and over ten times lower in 2.", "DFT refines only the potential's lowest saddle for a stage, unless that fails. "], "molecules": {"BCl(CH3)2": {"spin": "singlet", "reacting_bonds": ["B–C 1.56 Å, order 1.20"], "charges_e": ["B +0.20"], "dipole_D": 1.7, "symmetry_number": 2}, "HCl": {"spin": "singlet", "reacting_bonds": ["H–Cl 1.28 Å, order 0.99"], "dipole_D": 1.26, "symmetry_number": 1}, "BCl2CH3": {"spin": "singlet", "reacting_bonds": ["B–Cl 1.75 Å, order 1.30"], "charges_e": ["B +0.18"], "dipole_D": 1.52, "symmetry_number": 2}, "CH4": {"spin": "singlet", "reacting_bonds": ["H–C 1.10 Å, order 1.00"], "dipole_D": 0.0, "symmetry_number": 12}}, "reaction_enthalpy_at_298_K_kJ_mol": {"ωB97M-V": -76.7, "PW6B95-D3(BJ)": -81.7, "PBE0-D3(BJ)": -77.6, "r²SCAN-D4": -81.6, "CCSD(T)": -77.1, "range": "5.0 kJ/mol, 6% of their mean size", "signs": "agree"}, "of_which_zero_point_kJ_mol": 7.1, "reaction_entropy_at_298_K_J_mol_K": -12.6, "ωB97M-V_reaction_free_energy_at_1_bar_kJ_mol": {"100 °C": -72.1, "200 °C": -70.8, "300 °C": -69.3, "400 °C": -67.7}, "paths": [{"whole_spin": "singlet", "tries": 192, "path": "The lowest found. A lower one may exist.", "stages": [{"saddle_between": "the reactants' complex and the products' complex, by descents in DFT", "imaginary_mode_cm-1": "1046i", "enthalpy_over_the_free_reactants_at_298_K_kJ_mol": {"ωB97M-V": 105.5, "PW6B95-D3(BJ)": 100.5, "PBE0-D3(BJ)": 86.1, "r²SCAN-D4": 83.6, "CCSD(T)": 110.0, "range": "26.4 kJ/mol, 27% of their mean size", "signs": "agree"}, "of_which_zero_point_kJ_mol": 4.3, "entropy_at_298_K_J_mol_K": -155.1, "parting": ["B–C 1.72 Å, order 0.81", "H–Cl 1.54 Å, order 0.47"], "forming": ["B–Cl 2.16 Å, order 0.63", "H–C 1.41 Å, order 0.32"], "other_bonds_between_the_two": ["B–H 1.46 Å, order 0.18"], "charge_on_the_first_reactants_atoms_e": 0.0, "structure_Å": "C 0.00 0.00 0.00; H -0.29 -1.04 0.20; H 1.04 0.13 0.33; H -0.10 0.15 -1.08; B -1.23 0.59 1.06; C -0.93 0.34 2.58; H 0.08 0.66 2.87; H -1.66 0.87 3.20; H -1.03 -0.74 2.80; Cl -2.85 0.24 0.37; Cl -0.88 2.69 0.73; H -0.32 1.35 0.20"}]}], "rates": {"°C": [100, 200, 300, 400], "log10_rate_constant_cm3_per_molecule_and_s": {"ωB97M-V": [-28.9, -25.7, -23.5, -21.9], "PW6B95-D3(BJ)": [-28.2, -25.1, -23.0, -21.5], "PBE0-D3(BJ)": [-26.2, -23.5, -21.7, -20.4], "r²SCAN-D4": [-25.8, -23.2, -21.5, -20.2], "CCSD(T)": [-29.5, -26.1, -23.9, -22.3], "range": [3.7, 2.9, 2.4, 2.1]}, "ωB97M-V_log10_chance_per_collision": [-19.5, -16.4, -14.2, -12.7], "ωB97M-V_limited_at_300_°C_by": "a saddle", "ωB97M-V_tunnelling_factor_at_the_highest_saddle": [2.2, 1.6, 1.4, 1.2]}, "run_times": ["search over shapes, conformers and spins, with the learned potential OrbMol-v2, 4 runs (2 to 10 atoms): 9 to 21 s each on 4 vCPUs (AMD EPYC, Intel Xeon).", "ωB97X-D3(BJ) relaxations and vibrations, and single points in four functionals, in PySCF, 4 runs (2 to 10 atoms): 8 to 163 s each on 4 vCPUs (AMD EPYC).", "search for a reaction's path, with the learned potential OrbMol-v2, 2 runs (12 atoms): 289 to 420 s each on 16 vCPUs (AMD EPYC, Intel Xeon).", "ωB97X-D3(BJ) saddle search and vibrations, and single points in four functionals, in PySCF (12 atoms): 650 s on 8 vCPUs (AMD EPYC).", "CCSD(T) in a triple-zeta basis, and MP2 in that and a quadruple-zeta one, in PySCF, 3 runs (7 to 12 atoms): 103 to 724 s each on 8 vCPUs (AMD EPYC).", "CCSD(T) in a triple-zeta basis, and MP2 in that and a quadruple-zeta one, in PySCF, 2 runs (2 to 5 atoms): 4 to 7 s each on 4 vCPUs (AMD EPYC)."]}